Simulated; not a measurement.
{"material": "P-4m2 InGaP₂(100) [zincblende (110)] on Fm-3m CrN(100)", "family": "junctions of semiconductors and insulators", "design": {"substrate": "CrN", "film": "InGaP2", "fit": 1}, "method": "One abrupt interface between two stoichiometric slabs in vacuum, at 0 K, with the film strained to the substrate. Indices are on the axes of each space group's standard setting. Each crystal was relaxed beforehand in r²SCAN+rVV10 in VASP. The learned potential PET-MAD ranked its faces and endings, and with D3 chose the arrangement, and but for magnetic metals and some other magnets set the film's thinning and inner displacements and each slab's far face, which DFT holds as they are. r²SCAN+rVV10 in our DFT code (PAW, 480 eV, dipole correction) relaxed up to 6 Å on each side of the interface, and the same atoms of each slab alone, for up to three pairs of endings. The values are those of the pair with the highest work of separation less the cost of its two cuts, which is the potential's less what the bare slabs gain in DFT. Band edges are those of the unstrained bulk crystals in HSE06, plus any spin–orbit shift from r²SCAN in VASP, lined up by the atoms' potentials in each slab's middle, and followed to the interface along any field there.", "check_against_measurements": {"summary": "The valence offsets were compared with published measurements on 103 pairs, whatever face was measured, and the conduction offsets on 40, many of them derived from measured gaps. They were 0.91 and 0.93 eV off (root mean square). Half of the valence offsets were within 0.38 eV, but 19 missed by over 1 eV, and the worst by 3.9 eV. Sorted afterwards, those with a face that is said to be made neutral by a partly filled plane, or with a warning of a field, did no better than predicting no change, and those with a gap of over 6 eV were about 1.2 eV off. The work and the dipole are unchecked. About a fifth of the library was added after this comparison: most of its magnets, ordered alloys and semimetals, every crystal of over 24 atoms, and those with Pr, Nd or a noble gas.", "properties": {"valence offset": {"bar": "missed, with a mean error in a change of 0.92 eV, against a bar of 0.35 and 1.76 for predicting no change", "least_change_taken_as_resolved": "0.95 eV"}, "conduction offset": {"bar": "missed, with a mean error in a change of 0.70 eV, against a bar of 0.35 and 1.42 for predicting no change", "least_change_taken_as_resolved": "0.95 eV"}}}, "known_limit": "Our DFT code often warns that a k-mesh, which is shifted off Γ, lacks the crystal's symmetry. For 107 bulk crystals with that warning, the HSE06 gaps were within 0.1 eV of VASP's. Its effect on the slabs is untested.", "warnings": ["Real CrN has another antiferromagnetic order than this one.", "HSE06 can miss a magnet's gap by over 1 eV. It makes those of iron(III)'s and chromium(III)'s oxides too wide, and those of manganese(II)'s compounds too narrow.", "Under this face, InGaP₂'s ordered cell has planes with unlike shares of In and Ga, where a random alloy's are alike. So its bare levels and the values belong to this ordering and ending, and needn't be the alloy's.", "InGaP₂ is a small ordered cell, which stands for a crystal whose mixed atoms are usually disordered. Its gap and band edges may differ from a random one's by a few tenths of an eV.", "Nothing tests how far the two crystals would react in time, or whether this interface could be grown. Other faces, endings or oxygen contents can give very different values."], "substrate": {"formula": "CrN", "space_group": "Fm-3m", "lattice_lengths_A": [4.15, 4.15, 4.15], "face": "(100)", "cells_in_the_ending": 1, "outer_planes_before_relaxing": "Cr₂N₂, Cr₂N₂ at 2.1 Å", "on_the_relaxed_bare_face": "each element's outermost atom lies at a depth of 0.0 Å for N and 0.1 Å for Cr", "space_group_note": "The group is that without the spins. The cell was relaxed in a magnetic order of lower symmetry.", "hse06_gap_eV": 1.62, "r2scan_rvv10_gap_without_spin_orbit_coupling_eV": 0.29, "spin_orbit_coupling_included": false, "bare_ionisation_energy_eV": 4.92, "bare_electron_affinity_eV": 3.3}, "film": {"formula": "InGaP2", "space_group": "P-4m2", "lattice_lengths_A": [3.985, 3.985, 5.709], "face": "(100)", "cells_in_the_ending": 1, "outer_planes_before_relaxing": "InP, GaP at 2.0 Å", "on_the_relaxed_bare_face": "each element's outermost atom lies at a depth of 0.0 Å for P, 0.6 Å for In and 2.1 Å for Ga", "note": "The lattice lengths are the unstrained crystal's, and the bare levels the strained film's.", "hse06_gap_eV": 1.78, "r2scan_rvv10_gap_without_spin_orbit_coupling_eV": 1.39, "spin_orbit_coupling_included": true, "bare_ionisation_energy_eV": 5.44, "bare_electron_affinity_eV": 3.66}, "fit": "3 cells of InGaP₂(100) on 4 of CrN(100), with [001] along [01-1], in 68.8 Å² and 248 atoms; the film is strained by +1.0% and −0.1% in the plane and −0.3% along its normal", "values": {"valence_offset_eV": 0.18, "conduction_offset_eV": 0.35, "work_of_separation_J_per_m2": 0.93, "shortest_distance_across_A": 2.34, "interface_dipole_eV": 0.7, "alignment": "staggered (type II), with the lower conduction edge in CrN and the higher valence edge in InGaP₂"}, "standard_errors": {}, "definitions": {"valence_offset_eV": "The film's valence edge less the substrate's.", "conduction_offset_eV": "The film's conduction edge less the substrate's.", "work_of_separation_J_per_m2": "The energy to part the interface into two relaxed slabs, with the film still strained.", "shortest_distance_across_A": "The shortest distance between an atom of the substrate and one of the film.", "interface_dipole_eV": "How far joining raises the film's levels against the substrate's, from where a common vacuum level puts them."}, "search": ["the learned potential PET-MAD, with D3's dispersion, relaxed 32 placings of 2 pairs of endings, and has a work of separation of 0.49 J/m² for this one", "CrN ends, before relaxing and in one cell of its face, in Cr₂N₂, Cr₂N₂ at 2.1 Å", "InGaP₂ ends, before relaxing and in one cell of its face, in InP, GaP at 2.0 Å", "InGaP₂'s indices are on its ordered cell's axes, and its (100) is the (110) face of its parent zincblende", "the potential has no spin, and was given Al in place of Cr", "in the search, magnetic CrN kept its bulk's structure throughout"], "other_endings": ["in the same DFT with InGaP₂ ending in GaP, InP at 2.0 Å, which ranks 0.13 J/m² behind: valence offset −0.17 eV, conduction offset −0.01 eV, dipole +0.68 eV and work of separation 0.80 J/m², with a bare ionisation energy of 5.77 eV for InGaP₂ and P–Cr nearest across (its joined cell's furthest atom, of Ga, moved 0.46 Å; less sure, for next to no gap in the joined cell)"], "bonding": "shortest distance across 2.34 Å (In–N, the film's atom first); contacts within 1.17 times their covalent radii and 0.7 Å of both atoms' shortest: In–N 2.9 per nm² at 2.34–2.47 Å, P–Cr 5.8 per nm² at 2.47–2.82 Å, In–Cr 5.8 per nm² at 3.00–3.08 Å", "magnetism": ["bulk CrN is antiferromagnetic, with 2.8 µB on Cr, which came lowest from 3 collinear starts in VASP's r²SCAN before it was relaxed, by 23 meV for each magnetic atom; longer and non-collinear orders weren't tried, and the real crystal's may differ", "in our DFT code's spheres, which differ from VASP's, its magnetic atoms nearest the interface have 2.3 to 2.4 µB on Cr, against 2.3 µB on Cr at the bare face; inside the slab they have 2.3 to 2.4 µB on Cr", "CrN's cells are counted as magnetic ones, and its slab's moments needn't cancel", "with spins started as in the bulk, the joined cell has 0.0 µB, and its parts 0.0"], "moments_of_the_structures_atoms_bohr_magnetons": [2.42, -0.0, -2.42, 0.0, 2.35, 0.04, -2.35, -0.04, 2.37, -0.0, -2.37, 0.0, 2.36, -0.0, -2.36, 0.0, 2.37, -0.0, -2.36, -0.0, 2.37, -0.0, -2.36, -0.0, 2.37, 0.0, -2.36, 0.0, 2.34, -0.0, -2.37, 0.0, 2.36, -0.01, -2.36, -0.01, 2.34, -0.04, -2.26, 0.01, 2.26, 0.01, -2.33, 0.01, 2.42, -0.0, -2.42, 0.0, 2.35, 0.04, -2.35, -0.04, 2.37, -0.0, -2.37, 0.0, 2.36, -0.0, -2.36, 0.0, 2.36, -0.0, -2.36, -0.0, 2.37, -0.0, -2.36, -0.0, 2.37, 0.0, -2.36, 0.0, 2.35, -0.0, -2.37, -0.0, 2.36, -0.01, -2.36, -0.01, 2.36, -0.04, -2.28, 0.01, 2.32, 0.01, -2.37, 0.02, 2.42, -0.0, -2.42, 0.0, 2.35, 0.04, -2.35, -0.04, 2.37, -0.0, -2.37, 0.0, 2.36, -0.0, -2.36, 0.0, 2.37, -0.0, -2.36, -0.0, 2.37, -0.0, -2.36, -0.0, 2.37, 0.0, -2.36, 0.0, 2.33, 0.0, -2.36, -0.01, 2.34, -0.01, -2.33, -0.01, 2.33, -0.04, -2.26, 0.02, 2.31, 0.01, -2.36, 0.01, 2.42, -0.0, -2.42, 0.0, 2.35, 0.04, -2.35, -0.04, 2.37, -0.0, -2.37, 0.0, 2.36, -0.0, -2.36, 0.0, 2.37, 0.0, -2.36, -0.0, 2.36, -0.0, -2.36, -0.0, 2.37, 0.0, -2.36, -0.0, 2.31, 0.0, -2.32, -0.01, 2.35, 0.0, -2.33, -0.01, 2.26, -0.04, -2.2, 0.02, 2.26, 0.01, -2.34, 0.01, 0.0, -0.0, -0.0, 0.0, 0.0, -0.0, 0.0, 0.0, 0.0, -0.0, 0.0, 0.0, 0.0, -0.0, 0.0, 0.0, 0.0, -0.0, -0.0, 0.0, 0.0, -0.0, -0.0, 0.02, 0.0, -0.0, 0.0, 0.0, 0.0, -0.0, -0.0, 0.0, 0.0, -0.0, -0.0, 0.0, 0.0, -0.0, -0.0, 0.0, 0.0, -0.0, -0.0, 0.0, 0.0, -0.01, -0.0, 0.02, 0.0, -0.0, 0.0, 0.0, 0.0, -0.0, 0.0, 0.0, 0.0, -0.0, 0.0, 0.0, 0.0, -0.0, 0.0, 0.0, 0.0, -0.0, -0.0, 0.0, 0.0, -0.0, -0.0, 0.03], "structure": {"cell_A": [[0.0, 5.765, 0.0], [-11.941, 0.0, 0.0], [0.0, 0.0, 60.48]], "symbols": "Cr N Cr N Cr N Cr N Cr N Cr N Cr N Cr N Cr N Cr N Cr N Cr N Cr N Cr N Cr N Cr N Cr N Cr N Cr N Cr N Cr N Cr N Cr N Cr N Cr N Cr N Cr N Cr N Cr N Cr N Cr N Cr N Cr N Cr N Cr N Cr N Cr N Cr N Cr N Cr N Cr N Cr N Cr N Cr N Cr N Cr N Cr N Cr N Cr N Cr N Cr N Cr N Cr N Cr N Cr N Cr N Cr N Cr N Cr N Cr N Cr N Cr N Cr N Cr N Cr N Cr N Cr N Cr N Cr N Cr N Cr N Cr N Cr N Cr N Cr N Cr N Cr N Cr N Cr N Cr N Cr N Cr N Cr N Cr N Cr N Cr N Cr N Cr N Ga P In P Ga P In P Ga P In P Ga P In P Ga P In P Ga P In P Ga P In P Ga P In P Ga P In P Ga P In P Ga P In P Ga P In P Ga P In P Ga P In P Ga P In P Ga P In P Ga P In P Ga P In P", "substrate_atoms": 176, "positions_from_the_learned_potential_A": [[-5.97, 1.84, 7.38], [-7.46, 3.28, 7.38], [-5.97, 4.72, 7.38], [-7.46, 0.4, 7.38], [-7.46, 3.38, 9.45], [-5.97, 4.83, 9.45], [-7.46, 0.5, 9.45], [-5.97, 1.94, 9.45], [-5.97, 4.93, 11.52], [-7.46, 0.61, 11.52], [-5.97, 2.05, 11.52], [-7.46, 3.49, 11.52], [-7.46, 0.71, 13.6], [-5.97, 2.15, 13.6], [-7.46, 3.59, 13.6], [-5.97, 5.03, 13.6], [-5.97, 2.26, 15.67], [-7.46, 3.7, 15.67], [-5.97, 5.14, 15.67], [-7.46, 0.82, 15.67], [-7.46, 3.8, 17.74], [-5.97, 5.24, 17.74], [-7.46, 0.92, 17.74], [-5.97, 2.36, 17.74], [-5.97, 5.35, 19.81], [-7.46, 1.02, 19.81], [-5.97, 2.47, 19.81], [-7.46, 3.91, 19.81], [-7.46, 1.13, 21.88], [-5.97, 2.57, 21.88], [-7.46, 4.01, 21.88], [-5.97, 5.45, 21.88], [-5.97, 2.67, 23.96], [-7.46, 4.12, 23.96], [-5.97, 5.56, 23.96], [-7.46, 1.23, 23.96], [-7.46, 4.22, 26.03], [-5.97, 5.66, 26.03], [-7.46, 1.34, 26.03], [-5.97, 2.78, 26.03], [-8.96, -0.0, 28.1], [-7.46, 1.44, 28.1], [-8.96, 2.88, 28.1], [-7.46, 4.32, 28.1], [-2.99, 1.84, 7.38], [-4.48, 3.28, 7.38], [-2.99, 4.72, 7.38], [-4.48, 0.4, 7.38], [-4.48, 3.38, 9.45], [-2.99, 4.83, 9.45], [-4.48, 0.5, 9.45], [-2.99, 1.94, 9.45], [-2.99, 4.93, 11.52], [-4.48, 0.61, 11.52], [-2.99, 2.05, 11.52], [-4.48, 3.49, 11.52], [-4.48, 0.71, 13.6], [-2.99, 2.15, 13.6], [-4.48, 3.59, 13.6], [-2.99, 5.03, 13.6], [-2.99, 2.26, 15.67], [-4.48, 3.7, 15.67], [-2.99, 5.14, 15.67], [-4.48, 0.82, 15.67], [-4.48, 3.8, 17.74], [-2.99, 5.24, 17.74], [-4.48, 0.92, 17.74], [-2.99, 2.36, 17.74], [-2.99, 5.35, 19.81], [-4.48, 1.02, 19.81], [-2.99, 2.47, 19.81], [-4.48, 3.91, 19.81], [-4.48, 1.13, 21.88], [-2.99, 2.57, 21.88], [-4.48, 4.01, 21.88], [-2.99, 5.45, 21.88], [-2.99, 2.67, 23.96], [-4.48, 4.12, 23.96], [-2.99, 5.56, 23.96], [-4.48, 1.23, 23.96], [-4.48, 4.22, 26.03], [-2.99, 5.66, 26.03], [-4.48, 1.34, 26.03], [-2.99, 2.78, 26.03], [-5.97, -0.0, 28.1], [-4.48, 1.44, 28.1], [-5.97, 2.88, 28.1], [-4.48, 4.32, 28.1], [-0.0, 1.84, 7.38], [-1.49, 3.28, 7.38], [-0.0, 4.72, 7.38], [-1.49, 0.4, 7.38], [-1.49, 3.38, 9.45], [-0.0, 4.83, 9.45], [-1.49, 0.5, 9.45], [-0.0, 1.94, 9.45], [-0.0, 4.93, 11.52], [-1.49, 0.61, 11.52], [-0.0, 2.05, 11.52], [-1.49, 3.49, 11.52], [-1.49, 0.71, 13.6], [-0.0, 2.15, 13.6], [-1.49, 3.59, 13.6], [-0.0, 5.03, 13.6], [-0.0, 2.26, 15.67], [-1.49, 3.7, 15.67], [-0.0, 5.14, 15.67], [-1.49, 0.82, 15.67], [-1.49, 3.8, 17.74], [-0.0, 5.24, 17.74], [-1.49, 0.92, 17.74], [-0.0, 2.36, 17.74], [-0.0, 5.35, 19.81], [-1.49, 1.02, 19.81], [-0.0, 2.47, 19.81], [-1.49, 3.91, 19.81], [-1.49, 1.13, 21.88], [-0.0, 2.57, 21.88], [-1.49, 4.01, 21.88], [-0.0, 5.45, 21.88], [-0.0, 2.67, 23.96], [-1.49, 4.12, 23.96], [-0.0, 5.56, 23.96], [-1.49, 1.23, 23.96], [-1.49, 4.22, 26.03], [0.0, 5.66, 26.03], [-1.49, 1.34, 26.03], [-0.0, 2.78, 26.03], [-2.99, -0.0, 28.1], [-1.49, 1.44, 28.1], [-2.99, 2.88, 28.1], [-1.49, 4.32, 28.1], [-8.96, 1.84, 7.38], [-10.45, 3.28, 7.38], [-8.96, 4.72, 7.38], [-10.45, 0.4, 7.38], [-10.45, 3.38, 9.45], [-8.96, 4.83, 9.45], [-10.45, 0.5, 9.45], [-8.96, 1.94, 9.45], [-8.96, 4.93, 11.52], [-10.45, 0.61, 11.52], [-8.96, 2.05, 11.52], [-10.45, 3.49, 11.52], [-10.45, 0.71, 13.6], [-8.96, 2.15, 13.6], [-10.45, 3.59, 13.6], [-8.96, 5.03, 13.6], [-8.96, 2.26, 15.67], [-10.45, 3.7, 15.67], [-8.96, 5.14, 15.67], [-10.45, 0.82, 15.67], [-10.45, 3.8, 17.74], [-8.96, 5.24, 17.74], [-10.45, 0.92, 17.74], [-8.96, 2.36, 17.74], [-8.96, 5.35, 19.81], [-10.45, 1.02, 19.81], [-8.96, 2.47, 19.81], [-10.45, 3.91, 19.81], [-10.45, 1.13, 21.88], [-8.96, 2.57, 21.88], [-10.45, 4.01, 21.88], [-8.96, 5.45, 21.88], [-8.96, 2.67, 23.96], [-10.45, 4.12, 23.96], [-8.96, 5.56, 23.96], [-10.45, 1.23, 23.96], [-10.45, 4.22, 26.03], [-8.96, 5.66, 26.03], [-10.45, 1.34, 26.03], [-8.96, 2.78, 26.03], [0.0, 0.0, 28.1], [-10.45, 1.44, 28.1], [-11.94, 2.88, 28.1], [-10.45, 4.32, 28.1], [-2.43, 1.48, 52.41], [-0.44, 0.43, 53.1], [-0.43, 4.74, 50.98], [-2.43, 3.19, 50.81], [-2.42, 1.83, 48.85], [-0.43, 0.5, 48.91], [-0.44, 4.73, 46.9], [-2.43, 3.17, 46.9], [-2.43, 1.85, 44.91], [-0.44, 0.53, 44.91], [-0.44, 4.73, 42.92], [-2.43, 3.17, 42.92], [-2.43, 1.85, 40.94], [-0.44, 0.53, 40.94], [-0.44, 4.73, 38.95], [-2.43, 3.17, 38.95], [-2.43, 1.85, 36.96], [-0.44, 0.53, 36.96], [-0.44, 4.73, 34.99], [-2.42, 3.15, 34.98], [-2.46, 1.86, 32.97], [-0.45, 0.55, 32.97], [-0.47, 4.41, 31.37], [-2.47, 3.03, 30.92], [-6.41, 1.48, 52.41], [-4.42, 0.43, 53.1], [-4.41, 4.74, 50.98], [-6.41, 3.19, 50.81], [-6.4, 1.83, 48.85], [-4.41, 0.5, 48.91], [-4.42, 4.73, 46.9], [-6.41, 3.17, 46.9], [-6.41, 1.85, 44.91], [-4.42, 0.53, 44.91], [-4.42, 4.73, 42.92], [-6.41, 3.17, 42.92], [-6.41, 1.85, 40.94], [-4.42, 0.53, 40.94], [-4.42, 4.73, 38.95], [-6.41, 3.17, 38.95], [-6.41, 1.85, 36.96], [-4.42, 0.53, 36.96], [-4.42, 4.72, 35.0], [-6.41, 3.15, 34.98], [-6.38, 1.86, 32.97], [-4.42, 0.53, 32.98], [-4.43, 4.47, 31.29], [-6.38, 3.03, 30.91], [-10.39, 1.48, 52.41], [-8.4, 0.43, 53.1], [-8.39, 4.74, 50.98], [-10.39, 3.19, 50.81], [-10.38, 1.83, 48.85], [-8.39, 0.5, 48.91], [-8.4, 4.73, 46.9], [-10.39, 3.17, 46.9], [-10.39, 1.85, 44.91], [-8.4, 0.53, 44.91], [-8.4, 4.73, 42.92], [-10.39, 3.17, 42.92], [-10.39, 1.85, 40.94], [-8.4, 0.53, 40.94], [-8.4, 4.73, 38.95], [-10.39, 3.17, 38.95], [-10.39, 1.85, 36.96], [-8.4, 0.53, 36.96], [-8.39, 4.73, 34.99], [-10.39, 3.16, 34.99], [-10.38, 1.87, 33.0], [-8.38, 0.55, 32.98], [-8.37, 4.41, 31.36], [-10.39, 3.02, 30.95]], "relaxed_positions_A": [[-5.97, 1.84, 7.38], [-7.46, 3.28, 7.38], [-5.97, 4.72, 7.38], [-7.46, 0.4, 7.38], [-7.46, 3.38, 9.45], [-5.97, 4.83, 9.45], [-7.46, 0.5, 9.45], [-5.97, 1.94, 9.45], [-5.97, 4.93, 11.52], [-7.46, 0.61, 11.52], [-5.97, 2.05, 11.52], [-7.46, 3.49, 11.52], [-7.46, 0.71, 13.6], [-5.97, 2.15, 13.6], [-7.46, 3.59, 13.6], [-5.97, 5.03, 13.6], [-5.97, 2.26, 15.67], [-7.46, 3.7, 15.67], [-5.97, 5.14, 15.67], [-7.46, 0.82, 15.67], [-7.46, 3.8, 17.74], [-5.97, 5.24, 17.74], [-7.46, 0.92, 17.74], [-5.97, 2.36, 17.74], [-5.97, 5.35, 19.81], [-7.46, 1.02, 19.81], [-5.97, 2.47, 19.81], [-7.46, 3.91, 19.81], [-7.46, 1.13, 21.88], [-5.97, 2.57, 21.88], [-7.46, 4.01, 21.88], [-5.97, 5.45, 21.88], [-5.97, 2.67, 23.97], [-7.46, 4.12, 23.97], [-5.97, 5.57, 23.95], [-7.46, 1.23, 23.93], [-7.47, 4.24, 26.04], [-5.97, 5.65, 26.08], [-7.46, 1.37, 26.02], [-5.97, 2.8, 26.06], [-8.98, 0.04, 27.95], [-7.5, 1.44, 28.02], [-9.04, 2.84, 28.08], [-7.52, 4.36, 28.21], [-2.99, 1.84, 7.38], [-4.48, 3.28, 7.38], [-2.99, 4.72, 7.38], [-4.48, 0.4, 7.38], [-4.48, 3.38, 9.45], [-2.99, 4.83, 9.45], [-4.48, 0.5, 9.45], [-2.99, 1.94, 9.45], [-2.99, 4.93, 11.52], [-4.48, 0.61, 11.52], [-2.99, 2.05, 11.52], [-4.48, 3.49, 11.52], [-4.48, 0.71, 13.6], [-2.99, 2.15, 13.6], [-4.48, 3.59, 13.6], [-2.99, 5.03, 13.6], [-2.99, 2.26, 15.67], [-4.48, 3.7, 15.67], [-2.99, 5.14, 15.67], [-4.48, 0.82, 15.67], [-4.48, 3.8, 17.74], [-2.99, 5.24, 17.74], [-4.48, 0.92, 17.74], [-2.99, 2.36, 17.74], [-2.99, 5.35, 19.81], [-4.48, 1.02, 19.81], [-2.99, 2.47, 19.81], [-4.48, 3.91, 19.81], [-4.48, 1.13, 21.88], [-2.99, 2.57, 21.88], [-4.48, 4.01, 21.88], [-2.99, 5.45, 21.88], [-2.99, 2.67, 23.97], [-4.48, 4.12, 23.99], [-2.99, 5.57, 23.95], [-4.48, 1.23, 23.94], [-4.48, 4.23, 26.07], [-2.99, 5.65, 26.08], [-4.48, 1.38, 26.06], [-2.99, 2.79, 26.05], [-5.99, 0.06, 28.05], [-4.47, 1.45, 28.06], [-6.02, 2.82, 28.2], [-4.47, 4.37, 28.27], [0.0, 1.84, 7.38], [-1.49, 3.28, 7.38], [0.0, 4.72, 7.38], [-1.49, 0.4, 7.38], [-1.49, 3.38, 9.45], [0.0, 4.83, 9.45], [-1.49, 0.5, 9.45], [0.0, 1.94, 9.45], [0.0, 4.93, 11.52], [-1.49, 0.61, 11.52], [0.0, 2.05, 11.52], [-1.49, 3.49, 11.52], [-1.49, 0.71, 13.6], [0.0, 2.15, 13.6], [-1.49, 3.59, 13.6], [0.0, 5.03, 13.6], [0.0, 2.26, 15.67], [-1.49, 3.7, 15.67], [0.0, 5.14, 15.67], [-1.49, 0.82, 15.67], [-1.49, 3.8, 17.74], [0.0, 5.24, 17.74], [-1.49, 0.92, 17.74], [0.0, 2.36, 17.74], [0.0, 5.35, 19.81], [-1.49, 1.02, 19.81], [0.0, 2.47, 19.81], [-1.49, 3.91, 19.81], [-1.49, 1.13, 21.88], [0.0, 2.57, 21.88], [-1.49, 4.01, 21.88], [0.0, 5.45, 21.88], [-0.0, 2.67, 23.94], [-1.5, 4.12, 23.97], [-0.0, 5.56, 23.92], [-1.5, 1.23, 23.92], [-1.49, 4.24, 26.03], [-0.0, 5.65, 26.0], [-1.5, 1.37, 26.01], [-0.01, 2.78, 26.01], [-2.96, 0.06, 28.05], [-1.45, 1.44, 28.01], [-2.92, 2.82, 28.19], [-1.44, 4.35, 28.18], [-8.96, 1.84, 7.38], [-10.45, 3.28, 7.38], [-8.96, 4.72, 7.38], [-10.45, 0.4, 7.38], [-10.45, 3.38, 9.45], [-8.96, 4.83, 9.45], [-10.45, 0.5, 9.45], [-8.96, 1.94, 9.45], [-8.96, 4.93, 11.52], [-10.45, 0.61, 11.52], [-8.96, 2.05, 11.52], [-10.45, 3.49, 11.52], [-10.45, 0.71, 13.6], [-8.96, 2.15, 13.6], [-10.45, 3.59, 13.6], [-8.96, 5.03, 13.6], [-8.96, 2.26, 15.67], [-10.45, 3.7, 15.67], [-8.96, 5.14, 15.67], [-10.45, 0.82, 15.67], [-10.45, 3.8, 17.74], [-8.96, 5.24, 17.74], [-10.45, 0.92, 17.74], [-8.96, 2.36, 17.74], [-8.96, 5.35, 19.81], [-10.45, 1.02, 19.81], [-8.96, 2.47, 19.81], [-10.45, 3.91, 19.81], [-10.45, 1.13, 21.88], [-8.96, 2.57, 21.88], [-10.45, 4.01, 21.88], [-8.96, 5.45, 21.88], [-8.95, 2.67, 23.94], [-10.45, 4.12, 23.91], [-8.95, 5.56, 23.92], [-10.45, 1.23, 23.89], [-10.45, 4.23, 25.97], [-8.95, 5.65, 26.0], [-10.45, 1.36, 25.95], [-8.95, 2.78, 26.01], [0.01, 0.03, 27.95], [-10.45, 1.42, 27.9], [-11.87, 2.84, 28.05], [-10.45, 4.35, 27.95], [-2.42, 1.19, 51.89], [-0.43, 0.14, 52.58], [-0.43, 4.45, 50.46], [-2.42, 2.89, 50.29], [-2.42, 1.53, 48.32], [-0.43, 0.21, 48.39], [-0.43, 4.43, 46.37], [-2.42, 2.87, 46.37], [-2.42, 1.55, 44.39], [-0.43, 0.23, 44.39], [-0.43, 4.43, 42.4], [-2.42, 2.87, 42.4], [-2.42, 1.55, 40.41], [-0.43, 0.23, 40.41], [-0.43, 4.43, 38.43], [-2.42, 2.87, 38.43], [-2.42, 1.55, 36.44], [-0.43, 0.23, 36.44], [-0.41, 4.46, 34.42], [-2.4, 2.89, 34.5], [-2.46, 1.53, 32.57], [-0.43, 0.29, 32.41], [-0.56, 4.32, 30.58], [-2.51, 2.8, 30.64], [-6.4, 1.19, 51.89], [-4.41, 0.14, 52.58], [-4.41, 4.45, 50.46], [-6.4, 2.89, 50.29], [-6.4, 1.53, 48.32], [-4.41, 0.21, 48.39], [-4.41, 4.43, 46.37], [-6.4, 2.87, 46.37], [-6.4, 1.55, 44.39], [-4.41, 0.23, 44.39], [-4.41, 4.43, 42.4], [-6.4, 2.87, 42.4], [-6.4, 1.55, 40.41], [-4.41, 0.23, 40.41], [-4.41, 4.43, 38.43], [-6.4, 2.87, 38.43], [-6.4, 1.55, 36.44], [-4.41, 0.23, 36.44], [-4.41, 4.4, 34.47], [-6.43, 2.89, 34.5], [-6.38, 1.53, 32.58], [-4.42, 0.24, 32.51], [-4.43, 4.36, 30.61], [-6.34, 2.79, 30.65], [-10.38, 1.19, 51.89], [-8.39, 0.14, 52.58], [-8.39, 4.45, 50.46], [-10.38, 2.89, 50.29], [-10.38, 1.53, 48.32], [-8.39, 0.21, 48.39], [-8.39, 4.43, 46.37], [-10.38, 2.87, 46.37], [-10.38, 1.55, 44.39], [-8.39, 0.23, 44.39], [-8.39, 4.43, 42.4], [-10.38, 2.87, 42.4], [-10.38, 1.55, 40.41], [-8.39, 0.23, 40.41], [-8.39, 4.43, 38.43], [-10.38, 2.87, 38.43], [-10.38, 1.55, 36.44], [-8.39, 0.23, 36.44], [-8.42, 4.45, 34.42], [-10.39, 2.86, 34.45], [-10.38, 1.61, 32.4], [-8.4, 0.28, 32.42], [-8.26, 4.33, 30.57], [-10.37, 2.91, 30.44]], "largest_force_eV_per_A": 0.024}, "run_times": ["structure search with the learned potential PET-MAD and D3 (248 atoms): 384 s on 16 vCPUs (AMD EPYC).", "r²SCAN+rVV10 potentials and edges of a bulk crystal in our DFT code, 2 runs (4 atoms): 5 s each on 16 vCPUs (AMD EPYC).", "HSE06 band edges of a bulk crystal in our DFT code, 2 runs (4 atoms): 8 to 26 s each on 16 vCPUs (AMD EPYC, Intel Xeon).", "r²SCAN+rVV10 relaxation of a slab in our DFT code, 4 runs (248 atoms): 1,957 to 3,826 s each on 60 vCPUs (AMD EPYC, Intel Xeon).", "r²SCAN+rVV10 single point of a slab in our DFT code, 2 runs (248 atoms): 347 to 533 s each on 60 vCPUs (AMD EPYC, Intel Xeon).", "r²SCAN+rVV10 relaxation of a slab in our DFT code, 3 runs (72 to 176 atoms): 83 to 876 s each on 16 vCPUs (AMD EPYC, Intel Xeon).", "r²SCAN+rVV10 single point of a slab in our DFT code, 3 runs (72 to 176 atoms): 40 to 182 s each on 16 vCPUs (AMD EPYC, Intel Xeon)."]}